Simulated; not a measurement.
{"film": "amorphous In–Ga–Zn oxide (In:Ga:Zn = 3:1:1)", "defect": "a doubly ionised oxygen vacancy", "series": "Oxygen vacancies in whole cells of amorphous In–Ga–Zn oxides, from film to film", "method": "Plane-wave PAW DFT in our DFT code, at the one k-point (¼, ¼, ¼) and at the film's own fixed lattice. r²SCAN found the structures, with the middle of a smooth cutoff at 330 eV in the searches and then at 540 eV. HSE06, DD-PBE0 and HISS are single points at those structures, at 510 eV. DD-PBE0 has 1/ε∞ = 0.26 of exact exchange, by the film's calculated ε∞, and HISS is a double range-separated hybrid. An even number of electrons was relaxed without spin, and then tested for a lower magnetic state in r²SCAN, but not in the hybrids. \"HSE06, relaxed\" has each structure converged again in HSE06. The search alone was at the k-point (½, ½, ½). A site is named by the metals about its O in the perfect film. A vacancy's site is the O's place that is left over when all O are matched to those by the least movement. The vacancy was relaxed at every O, and again with each near O halfway into it. Further starts came from a learned potential, which relaxed nine hard shakes at every O, and annealed the 16 lowest sites for 16 ps at up to 900 K. The neutral vacancy was relaxed at every O and about the lowest ionised forms, with metals drawn together, but had no anneal of its own, which may raise the level. A neutral form counts only if it keeps its electrons, though one that gives them to the conduction band may lie lower. A minimum or a hop wasn't kept if its atoms that move over 0.5 Å (16 or more, for a neutral form) form a chain across the cell, and so join their own images. A glass can relax for good when it's disturbed. So at low or limiting minima the defect was undone and the film relaxed, and any gain of over 0.05 eV was added back there, and at each minimum that is nearer to that film than to the first. That test can miss a gain, so a low site may still owe some of its depth to one. It can also find a gain that a form hadn't taken, which puts that form too high. A vacancy's O was put back in its own place and in other holes, 24 of them for the lowest sites. Hops between those minima were then tried in rounds, the likeliest to carry the flow first, by nudged elastic bands, and each saddle was converged and relaxed down both sides. It gets the lesser of their gains, and lies no lower than either. A converged elastic band also joins its own ends, at its top, and a low one that failed to was run longer, with twice the images. A band can step over a narrow saddle or a gain, or pass through a minimum or a hop that spans the cell, and so may join its ends too low. A minimum's chain across the cell was counted from the first film. But once the search had ended, up to two refused minima of charge +2 were tested further, if they lay over 0.05 eV under the lowest and had no chain as counted from a film that had relaxed for good. Each was kept if it stayed that low after more tests for a gain, and also after allowing for its change against plain vacancies in a cell four times as large. A gain that those tests found was also added back at any kept minimum that is nearer to its film than to every earlier one. The long-range barrier is the top of the lowest way that was found from a site to its own periodic image, over the cell's lowest site, without the zero-point energy. The diffusivity D is that of one defect in equilibrium on the whole periodic network, as the mean of three axes. The search aims at the lowest way in any direction, so D is often that of one channel, which repeats from cell to cell. Rates are from harmonic transition-state theory with quantum modes and no thermal expansion, times Skodje and Truhlar's tunnelling factor for a parabolic barrier. A prefactor is one saddle's rate divided by exp(−barrier/kT), so it includes the zero-point energy, which the barrier leaves out. Every method's rate has r²SCAN's prefactor, in which any other mode within 15 cm⁻¹ of zero counts as 15. The modes are the whole cell's, at the search's settings. A site's share of the time includes its vibrations' free energy, and a rate from the lowest site counts only for that site's share. Only the sites and saddles that matter most were converged at 540 eV, and have their own hybrids and modes. The rest keep the search's energies, moved as those moved on average, though a hybrid can reorder them by a few tenths of an eV. A linear fit of ours, of the hybrids' energies to interatomic distances, then picked any further minima of charge +2 that a hybrid might put under the lowest, and up to three of those were converged too. One was passed over if it lay in another relaxed film, or if its own or a neighbour's undoing showed a gain in r²SCAN, or by that fit one of over half its depth in a hybrid. No value is the fit's. It also picked saddles to converge, where their assumed heights made a hybrid's way across seem too low or too high. A step's free energy is never taken as lower than that of either end. Where unconverged minima more than halved D in that way, the weightiest were converged too. A missed hop would make D too low, and a missed deeper site too high. A real film also has rarer and deeper sites than one cell, and other defects that trap, so fewer defects should move more slowly there. A formation energy has the Fermi level at the same method's conduction edge, with the atoms at rest, counts O from ½O₂ and H from ½H₂, and has Kumagai and Oba's correction for a charge's images, as the mean over the cell's converged structures at that charge. The level is the Fermi level at which the lowest forms that were found at the two charges tie, wherever they lie in the cell. It's counted from that edge, so one in the gap is negative. D is the vacancy's, as the net flow of O that it carries, and not a tracer's. D at the edge is for the Fermi level at the conduction edge, if the ionised vacancy freely becomes the cell's lowest neutral one, which is assumed not to move. That one's hops would raise it, and a lower neutral form would lower it. It leaves out the charge +1, and the change in vibrations between those two. In, Ga and Zn count as bonded to O within 2.65, 2.35 and 2.5 Å, and to H within 2.45, 2.2 and 2.25. A bond to O is broken or made if it passes that by 0.15 Å on both sides.", "film's_making": "The film is modelled by 8 cubic, periodic and stoichiometric cells of 168 atoms, with no surface and no hydrogen of their own. A learned potential cooled each from a melt, at 10 K/ps from 1,900 to 700 K, at no pressure. r²SCAN relaxed the cells to zero pressure, though a cube keeps a shear stress of about 1 GPa, and aged them: it put a vacancy (neutral, and +2) or a proton at each O, or a hydride beside each metal atom, relaxed, undid that and relaxed again, and kept any form that was over 0.04 eV lower with no O–O or metal–metal bond. A wider search can still find lower ones. A sputtered or ALD film isn't made so, and its structure may differ.", "known_errors": "An ionised vacancy's change fills much of so small a cell, so one cell's figures are rough. In six cells of different compositions, r²SCAN's search went on with more starts at every O, about 65% more hops and a longer anneal at 1,000 K. That found a lower way across in three, by 0.10 to 0.32 eV, and moved the barrier by 0.13 eV (root mean square; 9%) and D at 300 °C by 0.9 of a decade. In 12 cells the lowest site and the two weightiest saddles were converged again in a cell eight times as large, in r²SCAN at the lower cutoff and with no new search. The heights of 19 saddles moved by 0.27 eV (root mean square; 19% of the mean barrier), and by up to 0.8, while 5 didn't converge. None of those cells was of lowered density. A minimum that is nearer to several relaxed films than to the first takes the greatest of their gains, which may be too much. At the search's own sites every method takes r²SCAN's gain, which the lowest has in about a third of the cells. Some of a site's depth in a hybrid may be a gain of the film's that r²SCAN lacks. The remaining tests were of single hops in such films. At the full cutoff and with opposite finite differences, 12 hops' r²SCAN prefactors moved by 0.08 of a decade (root mean square; 20%), but the harmonic approximation itself wasn't tested. At the same structures, 31 r²SCAN barriers differed in VASP by 0.05 eV (root mean square; 6%). Against the RPA at the same structures, 36 barriers of defects with H were on average 12% lower in r²SCAN, and 7 to 8% in HSE06 and DD-PBE0, while HISS's scattered by 12%. For 24 of bare vacancies, the root mean square difference was 5% in HSE06 and DD-PBE0, 10% in r²SCAN and 14% in HISS.", "lab_check": "We found no measured barrier or rate that is known to be this defect's, so these values are unchecked. Models of films' anneals and transistors' drift that were built on like calculations have missed their tests against measurements.", "cell": {"name": "cell 6", "atoms": "In42 Ga14 Zn14 O98", "side_Å": 13.04, "film's_density_g/cm³": 6.27, "defects_per_cm³": "5e+20"}, "search": "720 relaxations and 630 tried hops gave 508 minima and 303 saddles that were kept. Of those, 4 sites and 20 tops were converged at 540 eV and kept, which in r²SCAN at 300 °C have 96% of the defect's time and 69% of the resistance. The main ones are given.", "lowest_sites": [{"site": "O 71 (In2GaZn)", "film's_change": {"furthest_move": "O by 1.04 Å", "move_over_0.5_Å": "4 O and 2 Ga", "bonds_broken": "1 In–O and 1 Ga–O", "bonds_made": "1 Ga–O"}, "over_the_lowest_eV": {"r²SCAN": 0.0, "HSE06": 0.0, "DD-PBE0": 0.0, "HISS": 0.0, "HSE06, relaxed": 0.0}, "share_of_the_defect's_time_in_r²SCAN": {"100 °C": "89%", "400 °C": "29%"}}, {"site": "O 71 (In2GaZn)", "film's_change": {"furthest_move": "O by 1.06 Å", "move_over_0.5_Å": "10 O and 2 Ga", "bonds_broken": "2 In–O, 3 Ga–O and 1 Zn–O", "bonds_made": "2 In–O, 1 Ga–O and 1 Zn–O"}, "over_the_lowest_eV": {"r²SCAN": 0.15, "HSE06": 0.25, "DD-PBE0": 0.25, "HISS": 0.3, "HSE06, relaxed": 0.25}, "share_of_the_defect's_time_in_r²SCAN": {"100 °C": "6%", "400 °C": "14%"}}, {"site": "O 71 (In2GaZn)", "film's_change": {"furthest_move": "O by 1.03 Å", "move_over_0.5_Å": "7 O and 2 Ga", "bonds_broken": "3 In–O, 2 Ga–O and 1 Zn–O", "bonds_made": "2 In–O, 1 Ga–O and 1 Zn–O"}, "over_the_lowest_eV": {"r²SCAN": 0.27, "HSE06": 0.4, "DD-PBE0": 0.4, "HISS": 0.51, "HSE06, relaxed": 0.0}, "share_of_the_defect's_time_in_r²SCAN": {"100 °C": "3%", "400 °C": "31%"}, "notes": ["Converging it again in HSE06 moved an atom by 0.8 Å, to the same structure as another site, so the two count once in relaxed HSE06."]}], "lowest_way_across_in_r²SCAN": {"steps": 22, "sites": "O 77 (In2Zn2), O 150 (In3Zn), O 131 (In3), O 107 (In4), O 135 (In3Ga), O 76 (In3Ga), O 160 (InGa2Zn), O 77 (In2Zn2)"}, "limiting_steps": [{"step": "O moves into the vacancy", "top": "a saddle", "sites": ["In3Ga", "In2Ga"], "O_moves_Å": 1.76, "film's_change": {"furthest_move": "O by 1.76 Å", "move_over_0.5_Å": "3 O", "bonds_broken": "1 In–O", "bonds_made": "2 In–O and 1 Ga–O"}, "moving_O's_metals": "Ga at 1.84 Å (5 O), In at 2.01 Å (5 O), In at 2.42 Å (6 O), In at 2.54 Å (6 O)", "atoms_within_3.5_Å_of_the_moving_O_xyz": "O 0.00 0.00 0.00; Ga 1.78 -0.11 -0.47; In -1.60 -1.07 0.59; In 0.51 0.95 2.17; In -1.01 1.22 -1.99; O -2.27 1.14 -0.21; O 1.42 1.34 -1.84; O 2.26 0.29 1.41; O 1.98 -2.00 -1.00; O 0.28 2.85 0.86; O -0.52 -2.91 1.05; O -1.49 1.34 2.54; Zn 1.36 -3.00 0.66; O -2.08 -2.40 -1.18", "imaginary_wavenumber_cm⁻¹": 107, "over_the_lowest_site_eV": {"r²SCAN": 1.66, "HSE06": 2.01, "DD-PBE0": 2.04, "HISS": 2.51, "HSE06, relaxed": 2.01}, "prefactor_from_r²SCAN's_lowest_site_THz": {"100 °C": 98000.0, "200 °C": 58000.0, "300 °C": 43000.0, "400 °C": 36000.0}, "share_of_the_network's_resistance_in_r²SCAN": {"100 °C": "29%", "400 °C": "4%"}}, {"step": "O moves into the vacancy", "top": "a saddle", "sites": ["In3", "In4"], "O_moves_Å": 1.7, "film's_change": {"furthest_move": "O by 1.70 Å", "move_over_0.5_Å": "5 O", "bonds_broken": "3 In–O", "bonds_made": "2 In–O and 1 Ga–O"}, "moving_O's_metals": "In at 2.03 Å (4 O), In at 2.22 Å (6 O), In at 2.48 Å (5 O)", "atoms_within_3.5_Å_of_the_moving_O_xyz": "O 0.00 0.00 0.00; In 1.31 -1.10 -1.10; In -1.98 0.97 -0.23; In 1.39 1.70 1.15; In -1.38 -1.86 1.42; O -0.60 2.26 1.58; O -2.33 -0.02 1.66; O -1.12 2.04 -2.00; O 1.88 0.17 2.45; O 0.55 -2.66 1.56; O 0.66 -3.01 -1.21; O 1.37 3.06 -0.50; O 1.37 -0.47 -3.12", "imaginary_wavenumber_cm⁻¹": 77, "over_the_lowest_site_eV": {"r²SCAN": 1.43, "HSE06": 1.54, "DD-PBE0": 1.56, "HISS": 1.78, "HSE06, relaxed": 1.55}, "prefactor_from_r²SCAN's_lowest_site_THz": {"100 °C": 25.0, "200 °C": 21.0, "300 °C": 20.0, "400 °C": 19.0}, "share_of_the_network's_resistance_in_r²SCAN": {"100 °C": "25%", "400 °C": "12%"}}, {"step": "O moves into the vacancy", "top": "a saddle", "sites": ["In3", "In4"], "O_moves_Å": 1.99, "film's_change": {"furthest_move": "O by 1.99 Å", "move_over_0.5_Å": "4 O", "bonds_broken": "5 In–O", "bonds_made": "2 In–O"}, "moving_O's_metals": "In at 2.05 Å (4 O), In at 2.17 Å (5 O), In at 2.36 Å (5 O)", "atoms_within_3.5_Å_of_the_moving_O_xyz": "O 0.00 0.00 0.00; In 1.50 -0.94 -1.04; In -1.84 1.11 -0.32; In -1.11 -1.59 1.34; O -2.12 0.24 1.68; In 1.69 2.02 1.31; O 0.83 -2.45 1.51; O -0.87 2.19 -2.00; O 2.11 0.35 2.42; O 0.94 -2.87 -1.23; O -2.60 -2.15 -0.03; O -0.22 2.63 2.12; O 1.60 -0.30 -3.07", "imaginary_wavenumber_cm⁻¹": 48, "over_the_lowest_site_eV": {"r²SCAN": 1.41, "HSE06": 1.47, "DD-PBE0": 1.49, "HISS": 1.66, "HSE06, relaxed": 1.47}, "prefactor_from_r²SCAN's_lowest_site_THz": {"100 °C": 14.0, "200 °C": 13.0, "300 °C": 12.0, "400 °C": 12.0}, "share_of_the_network's_resistance_in_r²SCAN": {"100 °C": "21%", "400 °C": "9%"}}, {"step": "O moves into the vacancy", "top": "a saddle", "sites": ["InGa2Zn", "In2Zn"], "O_moves_Å": 2.41, "film's_change": {"furthest_move": "O by 2.41 Å", "move_over_0.5_Å": "6 O and 1 In", "bonds_broken": "2 In–O and 2 Zn–O", "bonds_made": "2 In–O, 1 Ga–O and 2 Zn–O"}, "moving_O's_metals": "Zn at 1.85 Å (4 O), In at 2.02 Å (5 O), In at 2.36 Å (6 O)", "atoms_within_3.5_Å_of_the_moving_O_xyz": "O 0.00 0.00 0.00; Zn 1.80 0.42 -0.13; In -0.51 -1.42 1.34; In -0.71 2.10 -0.79; O 1.25 1.80 -1.49; O -1.97 1.88 0.92; O -2.07 0.95 -1.87; O -2.50 -1.45 0.62; O 0.14 -3.04 0.21; O 0.09 -0.28 3.06; In 1.27 -2.49 -1.43; O -0.33 -1.60 -2.69; Zn -0.95 1.38 2.67; In -3.15 0.39 -0.11; O 2.56 1.26 1.45", "imaginary_wavenumber_cm⁻¹": 46, "over_the_lowest_site_eV": {"r²SCAN": 1.65, "HSE06": 1.79, "DD-PBE0": 1.8, "HISS": 1.95}, "prefactor_from_r²SCAN's_lowest_site_THz": {"100 °C": 95.0, "200 °C": 90.0, "300 °C": 88.0, "400 °C": 86.0}, "share_of_the_network's_resistance_in_r²SCAN": {"100 °C": "0%", "400 °C": "3%"}, "sets_the_barrier_in": ["HISS"], "notes": ["Here, a run in relaxed HSE06 failed."]}, {"step": "O moves into the vacancy", "top": "a saddle", "sites": ["In3Ga", "InGa2Zn"], "O_moves_Å": 2.19, "film's_change": {"furthest_move": "O by 2.21 Å", "move_over_0.5_Å": "4 O and 1 Ga", "bonds_broken": "1 In–O and 1 Zn–O", "bonds_made": "2 In–O"}, "moving_O's_metals": "Ga at 1.76 Å (4 O), Ga at 1.79 Å (4 O)", "atoms_within_3.5_Å_of_the_moving_O_xyz": "O 0.00 0.00 0.00; Ga 0.87 1.48 -0.39; Ga -1.45 -1.03 0.22; O -0.61 -2.70 0.20; O 2.63 1.03 -0.66; O -2.13 -0.87 1.94; In 1.41 -2.51 0.85; O 0.73 2.06 -2.22; O -2.83 -0.88 -0.96; O 0.38 3.11 0.33; O 0.07 0.93 3.11; O 0.88 -0.43 -3.21; In -0.83 0.95 -3.14; Zn 1.80 0.22 2.91; O 2.64 -2.08 -0.87", "imaginary_wavenumber_cm⁻¹": 90, "over_the_lowest_site_eV": {"r²SCAN": 1.71, "HSE06": 1.74, "DD-PBE0": 1.74, "HISS": 1.74, "HSE06, relaxed": 1.72}, "prefactor_from_r²SCAN's_lowest_site_THz": {"100 °C": 720.0, "200 °C": 790.0, "300 °C": 840.0, "400 °C": 870.0}, "share_of_the_network's_resistance_in_r²SCAN": {"100 °C": "0%", "400 °C": "0%"}, "sets_the_barrier_in": ["HSE06", "DD-PBE0", "HSE06, relaxed"]}, {"step": "the film rearranges about the defect", "top": "a saddle", "sites": ["InGa2Zn", "In2Zn2"], "O_moves_Å": 1.2, "film's_change": {"furthest_move": "O by 1.20 Å", "move_over_0.5_Å": "2 O and 1 Ga", "bonds_broken": "1 Ga–O", "bonds_made": "1 In–O and 1 Ga–O"}, "moving_O's_metals": "Zn at 1.97 Å (4 O), In at 2.13 Å (5 O), Ga at 2.32 Å (5 O), In at 2.35 Å (6 O)", "atoms_within_3.5_Å_of_the_moving_O_xyz": "O 0.00 0.00 0.00; Zn 0.03 0.45 1.92; In -0.41 -2.07 -0.30; Ga -0.95 1.68 -1.29; In 1.92 -0.03 -1.35; O 0.80 1.71 -1.82; O 0.95 -1.77 -1.94; O 1.16 1.95 2.25; O -2.56 0.90 -1.74; O -1.80 0.79 2.56; O -1.43 -2.33 1.82; O -2.40 -2.19 -1.01; O 3.02 1.59 -0.24", "imaginary_wavenumber_cm⁻¹": 117, "over_the_lowest_site_eV": {"r²SCAN": 1.62, "HSE06": 1.74, "DD-PBE0": 1.75, "HISS": 1.97, "HSE06, relaxed": 1.74}, "prefactor_from_r²SCAN's_lowest_site_THz": {"100 °C": 99.0, "200 °C": 84.0, "300 °C": 77.0, "400 °C": 73.0}, "share_of_the_network's_resistance_in_r²SCAN": {"100 °C": "0%", "400 °C": "0%"}, "sets_the_barrier_in": ["r²SCAN"]}], "long-range_barrier_eV": {"r²SCAN": 1.62, "HSE06": 1.74, "DD-PBE0": 1.74, "HISS": 1.95, "HSE06, relaxed": 1.72}, "its_range_across_methods": {"eV": 0.32, "percent_of_their_mean": 19}, "that_barrier_plus_the_lowest_site's_formation_energy_eV": {"r²SCAN": 3.18, "HSE06": 3.31, "DD-PBE0": 4.01, "HISS": 4.36, "HSE06, relaxed": 3.37}, "plainly_relaxed_vacancies_over_the_lowest_site_in_r²SCAN_eV": {"least": 0.0, "median": 1.55}, "level_(+2/0)_between_the_lowest_forms,_from_the_conduction_edge_eV": {"r²SCAN": 0.41, "HSE06": 0.36, "DD-PBE0": 0.03, "HISS": 0.19, "HSE06, relaxed": 0.32}, "diffusivity": {"100 °C": {"log10_of_D_in_cm²/s": {"r²SCAN": -20.0, "HSE06": -22.8, "DD-PBE0": -23.0, "HISS": -26.2, "HSE06, relaxed": -22.7}, "range_in_decades": 6.2, "log10_of_D_at_the_edge": {"r²SCAN": -20.0, "HSE06": -22.8, "DD-PBE0": -23.1, "HISS": -26.2, "HSE06, relaxed": -22.7}}, "200 °C": {"log10_of_D_in_cm²/s": {"r²SCAN": -15.9, "HSE06": -17.9, "DD-PBE0": -18.0, "HISS": -20.6, "HSE06, relaxed": -17.8}, "range_in_decades": 4.7, "log10_of_D_at_the_edge": {"r²SCAN": -15.9, "HSE06": -17.9, "DD-PBE0": -18.1, "HISS": -20.6, "HSE06, relaxed": -17.8}}, "300 °C": {"log10_of_D_in_cm²/s": {"r²SCAN": -13.4, "HSE06": -14.7, "DD-PBE0": -14.9, "HISS": -17.0, "HSE06, relaxed": -14.6}, "range_in_decades": 3.6, "log10_of_D_at_the_edge": {"r²SCAN": -13.4, "HSE06": -14.7, "HISS": -17.0, "HSE06, relaxed": -14.6}}, "400 °C": {"log10_of_D_in_cm²/s": {"r²SCAN": -11.6, "HSE06": -12.6, "DD-PBE0": -12.7, "HISS": -14.4, "HSE06, relaxed": -12.4}, "range_in_decades": 2.8, "log10_of_D_at_the_edge": {"r²SCAN": -11.6, "HSE06": -12.6, "DD-PBE0": -12.8, "HISS": -14.4, "HSE06, relaxed": -12.4}}}, "Arrhenius_fit_of_D": {"activation_energy_eV": {"r²SCAN": 1.39, "HSE06": 1.71, "DD-PBE0": 1.71, "HISS": 1.96, "HSE06, relaxed": 1.71}, "log10_of_D0_in_cm²/s": {"r²SCAN": -1.2, "HSE06": 0.3, "DD-PBE0": 0.2, "HISS": 0.2, "HSE06, relaxed": 0.4}}, "notes": ["The defect was undone at 33 minima of charge +2, and the film gained under 0.05 eV at each.", "At 1 of the converged sites and tops the run in relaxed HSE06 failed or moved away, so the HSE06 single point stands in, plus the others' mean change on relaxing."], "run_times": ["rough r²SCAN relaxations of a search, in our DFT code, 139 runs (168 atoms): 60 to 1,021 s each on 4 vCPUs (AMD EPYC, Intel Xeon).", "rough r²SCAN searches for saddles, from guesses or nudged elastic bands, with their descents, in our DFT code, 210 runs (167 atoms): 673 to 4,389 s each on 4 vCPUs (AMD EPYC, Intel Xeon).", "rough r²SCAN nudged elastic bands with twice the images, and their saddles and descents, in our DFT code (167 atoms): 1,037 s on 8 vCPUs (Intel Xeon).", "r²SCAN relaxation and single point, in our DFT code, 4 runs (167 atoms): 179 to 411 s each on 8 vCPUs (AMD EPYC, Intel Xeon).", "single points in HSE06, DD-PBE0, HISS, with the search for lower states, in our DFT code, 12 runs (167 atoms): 618 to 3,444 s each on 16 vCPUs (AMD EPYC, Intel Xeon).", "HSE06 relaxation and single point, in our DFT code, 4 runs (167 atoms): 498 to 2,008 s each on 16 vCPUs (AMD EPYC, Intel Xeon).", "the whole cell's rough r²SCAN force constants, by finite differences, in our DFT code, 14 runs (167 atoms): 131 to 203 s each on one H100.", "the whole cell's rough r²SCAN force constants, by finite differences, in our DFT code, 10 runs (167 atoms): 6,734 to 13,841 s each on 4 vCPUs (AMD EPYC, Intel Xeon).", "r²SCAN saddle search and single point, in our DFT code, 20 runs (167 atoms): 197 to 967 s each on 8 vCPUs (AMD EPYC, Intel Xeon).", "HSE06 saddle search and single point, in our DFT code, 6 runs (167 atoms): 643 to 2,635 s each on 16 vCPUs (AMD EPYC, Intel Xeon).", "HSE06 saddle search and single point, in our DFT code, 13 runs (167 atoms): 29 to 40 s each on one H100.", "single points in HSE06, DD-PBE0, HISS, with the search for lower states, in our DFT code, 12 runs (167 atoms): 40 to 102 s each on one H100.", "the molecule O₂ in each method, in our DFT code (2 atoms): 46 s on one H200."]}